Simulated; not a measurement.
{"reaction": "InF3 + Al(CH3)2Cl → InClF2 + Al(CH3)2F", "what": "Exchange of ligands in the gas: F on In changes places with Cl on the Al of Al(CH3)2Cl.", "about": "One reaction of two uncharged molecules in the gas. The first is a precursor for atomic layer or chemical vapour deposition, a fragment of one or the product of its earlier exchanges, and the other a co-reactant, etchant, by-product or radical that it may meet. Such reactions run where doses overlap, and are only analogues of those on a surface. The reaction was listed by rule, so the same pair may react faster in another way, and its molecules may never have been made. Each is taken as a monomer, though some, such as BH3 and many of Al's, dimerise. Formulas show which atoms are joined, and no multiple bonds.", "method": {"program": "PySCF 2.15.1, in Gaussian basis sets with density fitting. Elements beyond Kr have scalar-relativistic core potentials, and lighter ones no relativity.", "search": "The learned potential OrbMol-v2 searched each molecule's shapes, conformers and spins. It sought the path from random guesses with the bonds half made, and by drawing the free molecules together, and followed each saddle down on both sides. Isomers of one complex are taken to interconvert freely.", "structures": "The lowest few forms of each molecule and the lowest path's saddles were relaxed in ωB97X-D3(BJ), in def2-TZVP with def2-SVP on C and H. So were that path's intermediates, and the reactants' complex and the deepest one where the potential binds them by over 34 kJ/mol, in one whole spin. That functional also gave the harmonic vibrations (by finite differences), the dipoles, the Mayer bond orders and the Hirshfeld charges, whose free atoms are spherical, spin-restricted Hartree–Fock ones.", "energies": "Single points on those structures in def2-TZVPD, with no counterpoise correction. ωB97M-V is the main method, and each molecule has the spin that is lowest in it. Open shells are unrestricted, and so is a singlet saddle, pair's complex or molecule with a partly filled d shell, where ωB97X-D3(BJ) finds that lower. Those states were tested for stability only in that functional, from which the others start. The d⁰ molecules of Cr, Ru and Os were tested too, unless a doubt says otherwise, but are taken as open shells only where all four functionals prefer that by 8 kJ/mol or more, since exact exchange favours it. Other singlet molecules are restricted and untested. r²SCAN has no exact exchange, and usually puts barriers too low. Spin–orbit coupling is left out, but for the levels of free O, OH and halogen atoms, which are from separate first-order PBE0 runs in our DFT code.", "CCSD(T)": "On restricted Hartree–Fock orbitals with a frozen core, in def2-TZVPP, plus MP2's change on going to def2-QZVPP. It isn't extrapolated to a complete basis. Transition metals' outer s and p shells, and the d shells of Ga to Br and In to I, are correlated in these valence bases with no counterpoise correction, which overbinds their saddles and complexes (by up to 26 kJ/mol, or 39%, in a few tests in MP2).", "thermal_terms": "Ideal gases at 1 bar, of rigid rotors with unscaled harmonic vibrations, each in one conformer. The entropy of modes under about 100 cm⁻¹ is damped by Grimme's formula. All the methods share these terms.", "rates": "Transition-state theory from the free reactants over each saddle, with Eckart's tunnelling. That is in series with their meeting, as hard spheres 5 Å across, and with the products' parting, by detailed balance with such a meeting (or for a single product, with its falling apart at kT/h). They're forward rates, in the limit of high pressure, with any complex in a steady state. An error of 10 kJ/mol changes one eightfold at 300 °C. The shared entropies' error can be tenfold too, and isn't in the spread."}, "known_errors": ["Against measurements on small molecules, ωB97M-V missed three of our five marks. Its reaction enthalpies are off by 7 kJ/mol on average (8%) in 27 cases with no transition metal, which passed, and by 20 (24%) in 14 with one, which missed. Its 16 rates of abstraction are off threefold on average, which passed. Its 12 other rates are off twentyfold, and their changes between like cases by 106%, which missed. The worst are its only two of transition metals: Ti(NMe2)4 with NH3 is ten million times too slow, for no known reason, and Fe(CO)4 with H2, which changes spin, 20,000 times too fast. Its 20 activation energies are off by 7 kJ/mol (42%), which missed. In that order CCSD(T), which lacks that Ti case, is off by 6%, 16%, elevenfold, eightfold and 21%. Four more cases have no calculated rate. Nearly all the rates are of silanes and germanes, and none is of Mo, W, Ru, Rh or Ir, nor of an exchange between centres, a silylation, an addition to an oxo or a transfer of O.", "In 47 random cases with a rate, most of them small, a separate search from other random starts gave one over ten times higher in 1 (2%), by 300,000 times, and over ten times lower in 2.", "DFT refines only the potential's lowest saddle for a stage, unless that fails. "], "molecules": {"InF3": {"spin": "singlet", "reacting_bonds": ["In–F 1.92 Å, order 0.91"], "charges_e": ["In +0.99"], "dipole_D": 0.01, "symmetry_number": 6}, "Al(CH3)2Cl": {"spin": "singlet", "reacting_bonds": ["Al–Cl 2.11 Å, order 1.14"], "charges_e": ["Al +0.58"], "dipole_D": 2.18, "symmetry_number": 2}, "InClF2": {"spin": "singlet", "reacting_bonds": ["In–Cl 2.27 Å, order 1.09"], "charges_e": ["In +0.87"], "dipole_D": 1.14, "symmetry_number": 2}, "Al(CH3)2F": {"spin": "singlet", "reacting_bonds": ["Al–F 1.67 Å, order 1.06"], "charges_e": ["Al +0.65"], "dipole_D": 1.97, "symmetry_number": 2}}, "reaction_enthalpy_at_298_K_kJ_mol": {"ωB97M-V": -83.9, "PW6B95-D3(BJ)": -85.7, "PBE0-D3(BJ)": -82.7, "r²SCAN-D4": -82.0, "CCSD(T)": -86.8, "range": "4.8 kJ/mol, 6% of their mean size", "signs": "agree"}, "of_which_zero_point_kJ_mol": 0.5, "reaction_entropy_at_298_K_J_mol_K": 9.6, "ωB97M-V_reaction_free_energy_at_1_bar_kJ_mol": {"100 °C": -87.5, "200 °C": -88.3, "300 °C": -89.2, "400 °C": -90.1}, "paths": [{"whole_spin": "singlet", "tries": 64, "path": "The lowest found. A lower one may exist.", "stages": [{"no_barrier": "On the potential the free reactants can fall together into an intermediate with both the old and the new bonds with no barrier. ωB97X-D3(BJ) single points at 25 places on that approach, from +1 to -236 kJ/mol over those molecules in their lowest spins, show none over 4 kJ/mol, though one between two of them wouldn't show, and that functional and basis tend to bind more than ωB97M-V does."}, {"no_barrier": "On the potential the free products can fall together into an intermediate with both the old and the new bonds with no barrier. ωB97X-D3(BJ) single points at 22 places on that approach, from +1 to -150 kJ/mol over those molecules in their lowest spins, show none over 4 kJ/mol, though one between two of them wouldn't show, and that functional and basis tend to bind more than ωB97M-V does."}], "lowest_complexes_found": [{"what": "the products' complex", "enthalpy_over_the_free_reactants_at_298_K_kJ_mol": {"ωB97M-V": -272.1, "PW6B95-D3(BJ)": -272.0, "PBE0-D3(BJ)": -268.0, "r²SCAN-D4": -274.1, "range": "6.1 kJ/mol, 2% of their mean size", "signs": "agree"}, "entropy_at_298_K_J_mol_K": -169.5, "parting": ["In–F 4.03 Å, order 0.00", "Al–Cl 4.72 Å, order 0.00"], "forming": ["In–Cl 2.29 Å, order 1.04", "Al–F 1.66 Å, order 1.10"], "other_bonds_between_the_two": ["In–C 2.20 Å, order 0.78", "F–Al 1.74 Å, order 0.79"], "charge_on_the_first_reactants_atoms_e": -0.2}, {"what": "an intermediate with both the old and the new bonds", "enthalpy_over_the_free_reactants_at_298_K_kJ_mol": {"ωB97M-V": -209.1, "PW6B95-D3(BJ)": -207.7, "PBE0-D3(BJ)": -204.8, "r²SCAN-D4": -210.9, "range": "6.1 kJ/mol, 3% of their mean size", "signs": "agree"}, "entropy_at_298_K_J_mol_K": -169.3, "parting": ["In–F 2.12 Å, order 0.33", "Al–Cl 2.40 Å, order 0.53"], "forming": ["In–Cl 2.40 Å, order 0.61", "Al–F 1.80 Å, order 0.65"], "charge_on_the_first_reactants_atoms_e": -0.08}]}], "rates": {"no_saddle": "The methods enter only by the reaction's free energy, so their agreement says nothing of the rate's error.", "°C": [100, 200, 300, 400], "log10_rate_constant_cm3_per_molecule_and_s": {"hard spheres": [-9.5, -9.5, -9.5, -9.4]}, "ωB97M-V_log10_chance_per_collision": [0.0, 0.0, 0.0, 0.0], "ωB97M-V_limited_at_300_°C_by": "the reactants' meeting, so this is only a ceiling, and the need to line up can make the real rate far lower"}, "doubts": ["Some of these results are doubtful; see the notes after them."], "notes_on_the_results": {"doubts": ["At 100 °C and 1 bar a complex's free energy in ωB97M-V is 121 kJ/mol under both the free reactants' and the products'. So once collisions have cooled it the pair can be held there, and the products may come far more slowly than this rate, which counts only free reactants."]}, "run_times": ["search over shapes, conformers and spins, with the learned potential OrbMol-v2, 4 runs (4 to 10 atoms): 11 to 28 s each on 4 vCPUs (AMD EPYC).", "ωB97X-D3(BJ) relaxations and vibrations, and single points in four functionals, in PySCF, 4 runs (4 to 10 atoms): 51 to 141 s each on 4 vCPUs (AMD EPYC).", "search for a reaction's path, with the learned potential OrbMol-v2 (14 atoms): 139 s on 16 vCPUs (Intel Xeon).", "ωB97X-D3(BJ) single points along a path, in PySCF, 2 runs (14 atoms): 373 to 400 s each on 8 vCPUs (AMD EPYC, Intel Xeon).", "ωB97X-D3(BJ) relaxation of a complex, its vibrations, and single points in four functionals, in PySCF, 2 runs (14 atoms): 729 to 855 s each on 8 vCPUs (AMD EPYC).", "CCSD(T) in a triple-zeta basis, and MP2 in that and a quadruple-zeta one, in PySCF (4 atoms): 72 s on 4 vCPUs (AMD EPYC).", "CCSD(T) in a triple-zeta basis, and MP2 in that and a quadruple-zeta one, in PySCF, 3 runs (4 to 10 atoms): 62 to 176 s each on 8 vCPUs (AMD EPYC)."]}